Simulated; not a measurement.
{"material": "Fm-3m LiH(100) on P312 SrGeTeO₆(11-20)", "family": "junctions of semiconductors and insulators", "design": {"substrate": "SrGeTeO6", "film": "LiH", "fit": 1}, "method": "One abrupt interface between two stoichiometric slabs in vacuum, at 0 K, with the film strained to the substrate. Indices are on the axes of each space group's standard setting. Each crystal was relaxed beforehand in r²SCAN+rVV10 in VASP. The learned potential PET-MAD ranked its faces and endings, and with D3 chose the arrangement, and but for magnetic metals and some other magnets set the film's thinning and inner displacements and each slab's far face, which DFT holds as they are. r²SCAN+rVV10 in our DFT code (PAW, 480 eV, dipole correction) relaxed up to 6 Å on each side of the interface, and the same atoms of each slab alone, for up to three pairs of endings. The values are those of the pair with the highest work of separation less the cost of its two cuts, which is the potential's less what the bare slabs gain in DFT. Band edges are those of the unstrained bulk crystals in HSE06, plus any spin–orbit shift from r²SCAN in VASP, lined up by the atoms' potentials in each slab's middle, and followed to the interface along any field there.", "check_against_measurements": {"summary": "The valence offsets were compared with published measurements on 103 pairs, whatever face was measured, and the conduction offsets on 40, many of them derived from measured gaps. They were 0.91 and 0.93 eV off (root mean square). Half of the valence offsets were within 0.38 eV, but 19 missed by over 1 eV, and the worst by 3.9 eV. Sorted afterwards, those with a face that is said to be made neutral by a partly filled plane, or with a warning of a field, did no better than predicting no change, and those with a gap of over 6 eV were about 1.2 eV off. The work and the dipole are unchecked. About a fifth of the library was added after this comparison: most of its magnets, ordered alloys and semimetals, every crystal of over 24 atoms, and those with Pr, Nd or a noble gas.", "properties": {"valence offset": {"bar": "missed, with a mean error in a change of 0.92 eV, against a bar of 0.35 and 1.76 for predicting no change", "least_change_taken_as_resolved": "0.95 eV"}, "conduction offset": {"bar": "missed, with a mean error in a change of 0.70 eV, against a bar of 0.35 and 1.42 for predicting no change", "least_change_taken_as_resolved": "0.95 eV"}}}, "known_limit": "Our DFT code often warns that a k-mesh, which is shifted off Γ, lacks the crystal's symmetry. For 107 bulk crystals with that warning, the HSE06 gaps were within 0.1 eV of VASP's. Its effect on the slabs is untested.", "warnings": ["Nothing tests how far the two crystals would react in time, or whether this interface could be grown. Other faces, endings or oxygen contents can give very different values."], "caution": "Some of these results are doubtful; see the notes after them.", "substrate": {"formula": "SrGeTeO6", "space_group": "P312", "lattice_lengths_A": [5.067, 5.067, 5.397], "face": "(11-20)", "cells_in_the_ending": 1, "outer_planes_before_relaxing": "O₂, O at 0.4 Å, SrGeTe at 1.0 Å, O at 1.6 Å", "on_the_relaxed_bare_face": "each element's outermost atom lies at a depth of 0.0 Å for O, 1.0 Å for Sr, 1.1 Å for Ge and 1.2 Å for Te", "hse06_gap_eV": 5.25, "r2scan_rvv10_gap_without_spin_orbit_coupling_eV": 4.07, "spin_orbit_coupling_included": true, "bare_ionisation_energy_eV": 8.9, "bare_electron_affinity_eV": 3.65}, "film": {"formula": "LiH", "space_group": "Fm-3m", "lattice_lengths_A": [3.991, 3.991, 3.991], "face": "(100)", "cells_in_the_ending": 1, "outer_planes_before_relaxing": "LiH, LiH at 2.0 Å", "on_the_relaxed_bare_face": "each element's outermost atom lies at a depth of 0.0 Å for H and 0.1 Å for Li", "note": "The lattice lengths are the unstrained crystal's, and the bare levels the strained film's.", "hse06_gap_eV": 3.96, "r2scan_rvv10_gap_without_spin_orbit_coupling_eV": 3.59, "spin_orbit_coupling_included": false, "bare_ionisation_energy_eV": 5.18, "bare_electron_affinity_eV": 1.22}, "fit": "6 cells of LiH(100) on 1 of SrGeTeO₆(11-20), with [011] along [0001], in 47.4 Å² and 180 atoms; the film is strained by +3.7% and −4.4% in the plane and +0.0% along its normal", "values": {"valence_offset_eV": 3.4, "conduction_offset_eV": 2.12, "work_of_separation_J_per_m2": 1.23, "shortest_distance_across_A": 1.71, "interface_dipole_eV": -0.31, "alignment": "staggered (type II), with the lower conduction edge in SrGeTeO₆ and the higher valence edge in LiH"}, "standard_errors": {}, "definitions": {"valence_offset_eV": "The film's valence edge less the substrate's.", "conduction_offset_eV": "The film's conduction edge less the substrate's.", "work_of_separation_J_per_m2": "The energy to part the interface into two relaxed slabs, with the film still strained.", "shortest_distance_across_A": "The shortest distance between an atom of the substrate and one of the film.", "interface_dipole_eV": "How far joining raises the film's levels against the substrate's, from where a common vacuum level puts them."}, "search": ["the learned potential PET-MAD, with D3's dispersion, relaxed 32 placings, and has a work of separation of 1.46 J/m² for this one", "SrGeTeO₆ ends, before relaxing and in one cell of its face, in O₂, O at 0.4 Å, SrGeTe at 1.0 Å, O at 1.6 Å", "LiH ends, before relaxing and in one cell of its face, in LiH, LiH at 2.0 Å"], "other_endings": [], "bonding": "shortest distance across 1.71 Å (H–Te, the film's atom first); contacts within 1.17 times their covalent radii and 0.7 Å of both atoms' shortest: H–Te 2.1 per nm² at 1.71 Å, Li–O 12.7 per nm² at 1.92–2.21 Å, H–Sr 2.1 per nm² at 2.53 Å", "structure": {"cell_A": [[5.397, 0.0, 0.0], [0.0, 8.777, 0.0], [0.0, 0.0, 51.2]], "symbols": "O O O Sr Ge Te O O O O O O Sr Ge Te O O O O O O Sr Ge Te O O O O O O Sr Ge Te O O O O O O Sr Ge Te O O O O O O Sr Ge Te O O O O O O Sr Ge Te O O O O O O Sr Ge Te O O O Li H Li H Li H Li H Li H Li H Li H Li H Li H Li H Li H Li H Li H Li H Li H Li H Li H Li H Li H Li H Li H Li H Li H Li H Li H Li H Li H Li H Li H Li H Li H Li H Li H Li H Li H Li H Li H Li H Li H Li H Li H Li H Li H Li H Li H Li H Li H Li H Li H Li H Li H Li H Li H Li H", "substrate_atoms": 72, "positions_from_the_learned_potential_A": [[3.79, 6.07, 6.74], [3.79, 2.66, 6.83], [4.37, 8.75, 7.58], [5.31, 4.23, 7.8], [3.19, 1.46, 7.85], [3.14, 7.31, 7.89], [1.93, 0.05, 7.88], [1.68, 2.54, 8.73], [1.73, 6.22, 8.72], [3.88, 1.66, 9.55], [3.92, 7.04, 9.6], [3.72, 4.4, 9.72], [0.23, 0.0, 10.06], [2.66, 5.84, 10.38], [2.65, 2.91, 10.36], [1.51, 4.41, 10.85], [1.62, 7.11, 11.29], [1.59, 1.64, 11.35], [3.7, 5.95, 11.96], [3.69, 2.79, 11.99], [3.77, 0.01, 12.3], [0.0, 4.39, 12.9], [2.7, 1.46, 12.9], [2.7, 7.31, 12.9], [1.62, 0.01, 13.51], [1.62, 2.71, 13.86], [1.62, 6.05, 13.88], [3.77, 1.66, 14.46], [3.77, 7.1, 14.48], [3.77, 4.4, 14.83], [0.0, 0.0, 15.44], [2.7, 5.85, 15.44], [2.7, 2.93, 15.44], [1.62, 4.4, 16.04], [1.62, 7.1, 16.39], [1.62, 1.66, 16.41], [3.77, 6.05, 16.99], [3.77, 2.71, 17.02], [3.77, 0.01, 17.37], [0.0, 4.39, 17.97], [2.7, 1.46, 17.97], [2.7, 7.31, 17.97], [1.62, 0.01, 18.58], [1.62, 2.71, 18.92], [1.62, 6.05, 18.95], [3.77, 1.66, 19.53], [3.77, 7.1, 19.55], [3.77, 4.4, 19.9], [0.0, 0.0, 20.5], [2.7, 5.85, 20.5], [2.7, 2.93, 20.5], [1.62, 4.4, 21.11], [1.66, 7.14, 21.45], [1.66, 1.64, 21.53], [3.77, 6.01, 22.1], [3.79, 2.72, 22.13], [3.88, 0.03, 22.56], [5.36, 4.34, 23.07], [2.74, 1.51, 23.08], [2.72, 7.32, 23.03], [1.68, 0.05, 23.64], [1.64, 2.73, 24.03], [1.45, 6.13, 23.99], [3.78, 1.69, 24.72], [3.68, 7.03, 24.68], [3.59, 4.48, 25.13], [0.01, 8.65, 25.28], [2.4, 5.83, 25.53], [2.57, 2.86, 25.73], [1.41, 4.35, 26.27], [1.85, 7.03, 26.67], [1.56, 1.43, 26.47], [2.86, 4.2, 44.39], [4.22, 2.74, 44.46], [4.21, 2.74, 42.48], [2.87, 4.2, 42.47], [0.17, 1.27, 40.5], [4.22, 2.74, 40.5], [4.22, 2.74, 38.5], [2.87, 1.27, 38.5], [2.87, 4.2, 36.51], [4.22, 2.74, 36.51], [4.22, 2.74, 34.51], [0.17, 4.2, 34.51], [2.86, 4.21, 32.52], [4.21, 2.72, 32.6], [4.23, 2.72, 30.68], [2.88, 4.14, 30.56], [2.6, 4.23, 28.67], [3.58, 2.88, 27.15], [2.86, 1.27, 44.39], [4.22, 8.59, 44.46], [4.21, 8.59, 42.48], [2.87, 1.28, 42.47], [0.17, 7.13, 40.5], [4.22, 8.59, 40.5], [4.22, 8.59, 38.5], [2.87, 7.13, 38.5], [2.87, 1.27, 36.51], [4.22, 8.59, 36.51], [4.22, 8.59, 34.51], [0.17, 1.27, 34.51], [2.86, 1.27, 32.51], [4.22, 8.59, 32.56], [4.21, 8.62, 30.47], [2.9, 1.32, 30.64], [2.61, 8.73, 27.1], [4.45, 8.44, 27.67], [2.86, 7.12, 44.39], [4.22, 5.66, 44.46], [4.21, 5.66, 42.48], [2.87, 7.13, 42.47], [0.17, 4.2, 40.5], [4.22, 5.66, 40.5], [4.22, 5.66, 38.5], [2.87, 4.2, 38.5], [2.87, 7.13, 36.51], [4.22, 5.66, 36.51], [4.22, 5.66, 34.51], [0.17, 7.13, 34.51], [2.88, 7.12, 32.5], [4.21, 5.67, 32.59], [4.27, 5.61, 30.44], [2.93, 7.09, 30.55], [2.82, 6.82, 28.44], [4.12, 5.4, 28.39], [0.17, 4.2, 44.39], [1.52, 2.74, 44.46], [1.51, 2.74, 42.48], [0.17, 4.2, 42.47], [2.87, 1.27, 40.5], [1.52, 2.74, 40.5], [1.52, 2.74, 38.5], [0.17, 1.27, 38.5], [0.17, 4.2, 36.51], [1.52, 2.74, 36.51], [1.52, 2.74, 34.51], [2.87, 4.2, 34.51], [0.16, 4.21, 32.56], [1.51, 2.73, 32.59], [1.45, 2.76, 30.53], [0.12, 4.19, 30.75], [0.29, 4.43, 27.89], [1.19, 3.02, 28.74], [0.17, 1.27, 44.39], [1.52, 8.59, 44.46], [1.51, 8.59, 42.48], [0.17, 1.28, 42.47], [2.87, 7.13, 40.5], [1.52, 8.59, 40.5], [1.52, 8.59, 38.5], [0.17, 7.13, 38.5], [0.17, 1.27, 36.51], [1.52, 8.59, 36.51], [1.52, 8.59, 34.51], [2.87, 1.27, 34.51], [0.18, 1.25, 32.51], [1.52, 8.58, 32.57], [1.56, 8.59, 30.48], [0.16, 1.27, 30.54], [0.83, 1.34, 28.27], [1.69, 8.53, 28.7], [0.17, 7.12, 44.39], [1.52, 5.66, 44.46], [1.51, 5.66, 42.48], [0.17, 7.13, 42.47], [2.87, 4.2, 40.5], [1.52, 5.66, 40.5], [1.52, 5.66, 38.5], [0.17, 4.2, 38.5], [0.17, 7.13, 36.51], [1.52, 5.66, 36.51], [1.52, 5.66, 34.51], [2.87, 7.13, 34.51], [0.15, 7.14, 32.49], [1.53, 5.68, 32.58], [1.46, 5.67, 30.59], [0.15, 7.17, 30.56], [0.48, 7.14, 28.21], [1.44, 5.62, 28.83]], "relaxed_positions_A": [[3.79, 6.07, 6.74], [3.79, 2.66, 6.83], [4.37, 8.75, 7.58], [5.31, 4.23, 7.8], [3.19, 1.46, 7.85], [3.14, 7.31, 7.89], [1.93, 0.05, 7.88], [1.68, 2.54, 8.73], [1.73, 6.22, 8.72], [3.88, 1.66, 9.55], [3.92, 7.04, 9.6], [3.72, 4.4, 9.72], [0.23, 0.0, 10.06], [2.66, 5.84, 10.38], [2.65, 2.91, 10.36], [1.51, 4.41, 10.85], [1.62, 7.11, 11.29], [1.59, 1.64, 11.35], [3.7, 5.95, 11.96], [3.69, 2.79, 11.99], [3.77, 0.01, 12.3], [0.0, 4.39, 12.9], [2.7, 1.46, 12.9], [2.7, 7.31, 12.9], [1.62, 0.01, 13.51], [1.62, 2.71, 13.86], [1.62, 6.05, 13.88], [3.77, 1.66, 14.46], [3.77, 7.1, 14.48], [3.77, 4.4, 14.83], [0.0, 0.0, 15.44], [2.7, 5.85, 15.44], [2.7, 2.93, 15.44], [1.62, 4.4, 16.04], [1.62, 7.1, 16.39], [1.62, 1.66, 16.41], [3.77, 6.05, 16.99], [3.77, 2.71, 17.02], [3.77, 0.01, 17.37], [0.0, 4.39, 17.97], [2.7, 1.46, 17.97], [2.7, 7.31, 17.97], [1.62, 0.01, 18.58], [1.62, 2.71, 18.92], [1.62, 6.05, 18.95], [3.77, 1.66, 19.53], [3.77, 7.1, 19.55], [3.77, 4.4, 19.9], [0.0, 0.0, 20.5], [2.7, 5.85, 20.5], [2.7, 2.93, 20.5], [1.62, 4.4, 21.11], [1.67, 7.15, 21.41], [1.66, 1.64, 21.49], [3.77, 6.02, 22.07], [3.8, 2.71, 22.09], [3.86, 0.02, 22.51], [5.31, 4.34, 23.16], [2.74, 1.5, 23.07], [2.71, 7.32, 23.01], [1.66, 0.04, 23.59], [1.62, 2.71, 23.97], [1.45, 6.14, 23.93], [3.75, 1.69, 24.67], [3.68, 7.01, 24.62], [3.55, 4.47, 25.08], [0.0, 8.62, 25.31], [2.37, 5.82, 25.5], [2.52, 2.85, 25.68], [1.34, 4.34, 26.15], [1.83, 7.03, 26.61], [1.54, 1.44, 26.44], [2.88, 4.21, 44.47], [4.23, 2.75, 44.54], [4.23, 2.75, 42.55], [2.88, 4.22, 42.55], [0.18, 1.29, 40.58], [4.23, 2.75, 40.58], [4.23, 2.75, 38.58], [2.88, 1.29, 38.58], [2.88, 4.21, 36.59], [4.23, 2.75, 36.59], [4.23, 2.75, 34.59], [0.18, 4.21, 34.59], [2.87, 4.22, 32.61], [4.23, 2.74, 32.62], [4.24, 2.73, 30.74], [2.92, 4.18, 30.61], [2.72, 4.29, 28.8], [3.54, 2.89, 27.05], [2.88, 1.29, 44.47], [4.23, 8.6, 44.54], [4.23, 8.6, 42.55], [2.88, 1.29, 42.55], [0.18, 7.14, 40.58], [4.23, 8.6, 40.58], [4.23, 8.6, 38.58], [2.88, 7.14, 38.58], [2.88, 1.29, 36.59], [4.23, 8.6, 36.59], [4.23, 8.6, 34.59], [0.18, 1.29, 34.59], [2.87, 1.29, 32.58], [4.24, 8.6, 32.56], [4.24, 8.65, 30.58], [2.9, 1.32, 30.65], [2.58, 8.74, 27.11], [4.4, 8.44, 27.62], [2.88, 7.14, 44.47], [4.23, 5.68, 44.54], [4.23, 5.68, 42.55], [2.88, 7.14, 42.55], [0.18, 4.21, 40.58], [4.23, 5.68, 40.58], [4.23, 5.68, 38.58], [2.88, 4.21, 38.58], [2.88, 7.14, 36.59], [4.23, 5.68, 36.59], [4.23, 5.68, 34.59], [0.18, 7.14, 34.59], [2.89, 7.14, 32.57], [4.23, 5.69, 32.59], [4.28, 5.64, 30.6], [2.94, 7.11, 30.52], [2.85, 6.85, 28.46], [4.16, 5.41, 28.26], [0.18, 4.21, 44.47], [1.53, 2.75, 44.54], [1.53, 2.75, 42.55], [0.18, 4.22, 42.55], [2.88, 1.29, 40.58], [1.53, 2.75, 40.58], [1.53, 2.75, 38.58], [0.18, 1.29, 38.58], [0.18, 4.21, 36.59], [1.53, 2.75, 36.59], [1.53, 2.75, 34.59], [2.88, 4.21, 34.59], [0.19, 4.22, 32.61], [1.53, 2.75, 32.62], [1.49, 2.78, 30.56], [0.15, 4.21, 30.74], [0.4, 4.47, 27.91], [1.38, 3.06, 28.67], [0.18, 1.29, 44.47], [1.53, 8.6, 44.54], [1.53, 8.6, 42.55], [0.18, 1.29, 42.55], [2.88, 7.14, 40.58], [1.53, 8.6, 40.58], [1.53, 8.6, 38.58], [0.18, 7.14, 38.58], [0.18, 1.29, 36.59], [1.53, 8.6, 36.59], [1.53, 8.6, 34.59], [2.88, 1.29, 34.59], [0.2, 1.28, 32.6], [1.53, 8.6, 32.58], [1.59, 8.62, 30.5], [0.18, 1.31, 30.45], [0.86, 1.38, 28.33], [1.67, 8.53, 28.67], [0.18, 7.14, 44.47], [1.53, 5.68, 44.54], [1.53, 5.68, 42.55], [0.18, 7.14, 42.55], [2.88, 4.21, 40.58], [1.53, 5.68, 40.58], [1.53, 5.68, 38.58], [0.18, 4.21, 38.58], [0.18, 7.14, 36.59], [1.53, 5.68, 36.59], [1.53, 5.68, 34.59], [2.88, 7.14, 34.59], [0.19, 7.16, 32.58], [1.54, 5.7, 32.6], [1.48, 5.69, 30.63], [0.17, 7.17, 30.51], [0.43, 7.14, 28.32], [1.51, 5.63, 28.81]], "largest_force_eV_per_A": 0.051}, "notes_on_the_results": {"warnings": ["The joined cell has rearranged, moving an atom of Li in LiH by 2.0 Å, and another search could end elsewhere.", "The crystals have begun to react or mix, and the values include that. These atoms have lost at least half of their shortest bonds to their own crystal, and are bonded to the other: 1 H of LiH (from Li to Te) and 1 Li of LiH (from H to O)."]}, "run_times": ["structure search with the learned potential PET-MAD and D3 (180 atoms): 275 s on 16 vCPUs (Intel Xeon).", "r²SCAN+rVV10 potentials and edges of a bulk crystal in our DFT code, 2 runs (2 to 9 atoms): 5 s each on 16 vCPUs (AMD EPYC).", "HSE06 band edges of a bulk crystal in our DFT code, 2 runs (2 to 9 atoms): 6 to 10 s each on 16 vCPUs (AMD EPYC, Intel Xeon).", "r²SCAN+rVV10 relaxation of a slab in our DFT code, 3 runs (72 to 180 atoms): 44 to 415 s each on 16 vCPUs (AMD EPYC).", "r²SCAN+rVV10 single point of a slab in our DFT code, 3 runs (72 to 180 atoms): 87 to 167 s each on 16 vCPUs (AMD EPYC, Intel Xeon)."]}